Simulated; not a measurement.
{"property": "wetting of a surface by a metal: the energies of its first pseudomorphic layers", "metal": "Ir", "substrate": "Cu(111)", "series": ["Whole layers on Cu(111), by the metal", "Whole layers of Ir, by the substrate"], "slab": "The slab was cut from the bulk crystal, and its lowest 2 atoms are held. Its cell has 8 atoms.", "method": "Plane-wave PAW DFT in our DFT code, with a dipole correction, a 19×19 k-mesh and 0.15 eV of Gaussian smearing, from which the energies are extrapolated to none. r²SCAN+rVV10 (cutoff 570 eV) chose the structures. PBEsol (420 eV), rev-vdW-DF2 (420 eV) and RPBE (420 eV) relaxed those again wherever they give a value, with no wider search. Each of these has its own lattice constant. r²SCAN+rVV10 in VASP (600 eV) gives single points on r²SCAN+rVV10's structures, for which two starts of the spins were tried. In our DFT code each final energy had a search for lower electronic states with collinear spins, which doesn't try every magnetic order. There is no spin–orbit, zero-point or thermal term, and no vibrations were calculated. The free atom is in each method's lowest state, which needn't be the real atom's.", "search": "Each layer has one atom in the face's smallest cell. It was relaxed from each deep hollow of the best stack so far. Each method then relaxed the best again from a shifted start with no symmetry, while the other places may be saddles. The buried layer began as the first, with its atom and the substrate's top one swapped. The face's smallest cell allows nothing with a longer period, such as a slightly denser or looser layer, a dislocation, a ripple, or an alloy or antiferromagnetic order within a layer, any of which could lie lower. The clean face is unreconstructed too, which favours wetting where the real one reconstructs.", "definitions": "A layer's energy is the best stack's with it less the best without it, for each atom, over the unstrained bulk metal. If the first is negative, a whole layer is lower than large islands on this bare surface, so the metal wets it in equilibrium. If it's positive, this pseudomorphic layer alone doesn't wet.", "known_errors": "This method missed our own mark against measurements. In r²SCAN+rVV10 the first layer's sign gave the observed growth in 29 of 35 pairs, and wrongly said 'wets' in 1 and 'does not wet' in 5, while guessing that metals alone are wetted gets 29. Most of the latter misses are cobalt's. Real growth needn't be in equilibrium, and no nitride or carbide was among those pairs. On twelve of their own faces, metals' layers, which should be zero, were within 0.04 eV of it (about 1% of their cohesive energies). The smallest cell can hold a layer that isn't stable. Growing a stack layer by layer can miss a lower one. ", "layers'_energies_over_the_bulk_metal_eV": {"layer 1": {"r²SCAN+rVV10": 0.51, "PBEsol": 0.49, "rev-vdW-DF2": 0.48, "RPBE": 0.36}, "layer 2": {"r²SCAN+rVV10": 0.75, "PBEsol": 0.68, "rev-vdW-DF2": 0.59, "RPBE": 0.44}, "layer 3": {"r²SCAN+rVV10": 0.49, "PBEsol": 0.44, "rev-vdW-DF2": 0.37, "RPBE": 0.24}}, "agreement_on_the_sign": {"layer 1": "all 4 methods agree", "layer 2": "all 4 methods agree", "layer 3": "all 4 methods agree"}, "first_layer's_change_of_the_surface_energy_J_per_m2": {"r²SCAN+rVV10": 1.48, "PBEsol": 1.44, "rev-vdW-DF2": 1.35, "RPBE": 0.99}, "first_layer's_binding_against_free_atoms_eV": {"r²SCAN+rVV10": 7.07, "PBEsol": 7.88, "rev-vdW-DF2": 7.23, "RPBE": 6.17, "r²SCAN+rVV10 in VASP": 7.03}, "first_layer_buried_under_the_substrate's_top_layer_over_lying_on_it_eV": {"r²SCAN+rVV10": 0.09, "PBEsol": 0.08, "rev-vdW-DF2": 0.03, "RPBE": 0.03, "r²SCAN+rVV10 in VASP": 0.09}, "free_atom's_unpaired_electrons": {"r²SCAN+rVV10": 3.0, "PBEsol": 3.0, "rev-vdW-DF2": 3.0, "RPBE": 3.0, "r²SCAN+rVV10 in VASP": 3.0}, "bulk_metal_cohesive_energy_eV": {"r²SCAN+rVV10": 7.58, "PBEsol": 8.38, "rev-vdW-DF2": 7.71, "RPBE": 6.53}, "in_r²SCAN+rVV10": {"surface_cell_ang": [[2.518, 0.0], [1.259, 2.18]], "bulk_metal": "fcc, with a = 3.834 Å", "principal_strains_of_the_layers_percent": {"against its own fcc (111)": [-7.1, -7.1]}, "clean_slab": {"work_function_eV": 4.95}, "with 1 layer": {"neighbours_beneath_from_the_first_layer_up": ["3 Cu at 2.64 Å, and straight above Cu at a depth of 6.31 Å"], "top_layer's_other_places_over_this_one_eV": {"3 Cu at 2.64 Å, and straight above Cu at a depth of 4.26 Å": 0.01}, "bader_charges_from_the_first_layer_up_e": [-0.17], "Hirshfeld_moments_from_the_first_layer_up_muB": [0.0], "top_layer's_d_band_centre_within_-10_to_8_eV_of_the_Fermi_level_eV": -2.49, "work_function_eV": 5.84, "atoms_ang": ["Cu 1.259 0.727 2.000", "Cu 2.518 1.454 4.056", "Cu 0.000 0.001 6.106", "Cu 1.259 0.728 8.164", "Cu 2.518 1.456 10.220", "Cu 0.001 0.003 12.279", "Cu 1.260 0.731 14.335", "Cu 2.519 1.458 16.388", "Ir 3.778 2.185 18.589"]}, "with 2 layers": {"neighbours_beneath_from_the_first_layer_up": ["3 Cu at 2.66 Å, and straight above Cu at a depth of 6.33 Å", "3 Ir at 2.69 Å, and straight above Cu at a depth of 6.54 Å"], "top_layer's_other_places_over_this_one_eV": {"3 Ir at 2.70 Å, and straight above Cu at a depth of 4.51 Å": 0.01}, "bader_charges_from_the_first_layer_up_e": [-0.08, -0.03], "Hirshfeld_moments_from_the_first_layer_up_muB": [0.0, 0.0], "top_layer's_d_band_centre_within_-10_to_8_eV_of_the_Fermi_level_eV": -2.85, "work_function_eV": 5.63, "atoms_ang": ["Cu 1.259 0.727 2.000", "Cu 2.518 1.454 4.056", "Cu -0.008 -0.007 6.108", "Cu 1.242 0.714 8.166", "Cu 2.492 1.435 10.222", "Cu -0.033 -0.024 12.282", "Cu 1.219 0.699 14.339", "Cu 2.473 1.422 16.387", "Ir 3.728 2.147 18.616", "Ir 4.986 2.874 20.881"]}, "with 3 layers": {"neighbours_beneath_from_the_first_layer_up": ["3 Cu at 2.65 Å, and straight above Cu at a depth of 6.32 Å", "3 Ir at 2.73 Å, and straight above Cu at a depth of 6.58 Å", "3 Ir at 2.73 Å, and straight above Ir at a depth of 4.63 Å"], "top_layer's_other_places_over_this_one_eV": {"3 Ir at 2.72 Å, and straight above Cu at a depth of 6.82 Å": 0.02}, "bader_charges_from_the_first_layer_up_e": [-0.13, 0.05, -0.04], "Hirshfeld_moments_from_the_first_layer_up_muB": [0.0, 0.0, 0.0], "top_layer's_d_band_centre_within_-10_to_8_eV_of_the_Fermi_level_eV": -2.84, "work_function_eV": 5.66, "atoms_ang": ["Cu 1.259 0.727 2.000", "Cu 2.518 1.454 4.056", "Cu -0.002 -0.001 6.108", "Cu 1.256 0.725 8.168", "Cu 2.513 1.451 10.225", "Cu -0.007 -0.004 12.286", "Cu 1.249 0.721 14.344", "Cu 2.508 1.446 16.397", "Ir 3.767 2.172 18.607", "Ir 5.025 2.898 20.922", "Ir 7.543 4.352 23.234"]}, "with the buried layer": {"top_atoms_ang": ["Cu 0.000 -0.002 12.281", "Cu 1.259 0.724 14.320", "Ir 2.518 1.450 16.550", "Cu 3.776 2.176 18.769"]}}, "run_times": ["r²SCAN+rVV10 relaxation of a bulk metal in our DFT code, 2 runs (1 atoms): 8 to 12 s each on 8 vCPUs (AMD EPYC).", "r²SCAN+rVV10 relaxation of a clean slab in our DFT code (8 atoms): 64 s on 16 vCPUs (AMD EPYC).", "r²SCAN+rVV10 relaxation of whole layers, with the search for lower states, in our DFT code, 8 runs (9 to 11 atoms): 221 to 527 s each on 8 vCPUs (AMD EPYC).", "r²SCAN+rVV10 relaxation of whole layers from a shifted start, with no symmetry, in our DFT code, 4 runs (9 to 11 atoms): 60 to 117 s each on 8 vCPUs (AMD EPYC).", "PBEsol relaxation of a bulk metal in our DFT code, 2 runs (1 atoms): 7 to 8 s each on 8 vCPUs (AMD EPYC).", "PBEsol relaxation of a clean slab in our DFT code (8 atoms): 4 s on 16 vCPUs (AMD EPYC).", "PBEsol relaxation of whole layers, with the search for lower states, in our DFT code, 4 runs (9 to 11 atoms): 71 to 143 s each on 8 vCPUs (AMD EPYC).", "PBEsol relaxation of whole layers from a shifted start, with no symmetry, in our DFT code, 4 runs (9 to 11 atoms): 35 to 159 s each on 8 vCPUs (AMD EPYC).", "rev-vdW-DF2 relaxation of a bulk metal in our DFT code, 2 runs (1 atoms): 7 to 8 s each on 8 vCPUs (AMD EPYC).", "rev-vdW-DF2 relaxation of a clean slab in our DFT code (8 atoms): 5 s on 16 vCPUs (AMD EPYC).", "rev-vdW-DF2 relaxation of whole layers, with the search for lower states, in our DFT code, 4 runs (9 to 11 atoms): 82 to 116 s each on 8 vCPUs (AMD EPYC).", "rev-vdW-DF2 relaxation of whole layers from a shifted start, with no symmetry, in our DFT code, 4 runs (9 to 11 atoms): 32 to 60 s each on 8 vCPUs (AMD EPYC).", "RPBE relaxation of a bulk metal in our DFT code, 2 runs (1 atoms): 6 to 9 s each on 8 vCPUs (AMD EPYC).", "RPBE relaxation of a clean slab in our DFT code (8 atoms): 4 s on 16 vCPUs (AMD EPYC).", "RPBE relaxation of whole layers, with the search for lower states, in our DFT code, 4 runs (9 to 11 atoms): 85 to 133 s each on 8 vCPUs (AMD EPYC).", "RPBE relaxation of whole layers from a shifted start, with no symmetry, in our DFT code, 4 runs (9 to 11 atoms): 29 to 88 s each on 8 vCPUs (AMD EPYC).", "r²SCAN+rVV10 single point of a clean slab, with the search for lower states, in our DFT code (8 atoms): 69 s on 16 vCPUs (AMD EPYC).", "r²SCAN+rVV10 states of a free atom in our DFT code (1 atoms): 242 s on 8 vCPUs (AMD EPYC).", "PBEsol single point of a clean slab, with the search for lower states, in our DFT code (8 atoms): 31 s on 16 vCPUs (AMD EPYC).", "PBEsol states of a free atom in our DFT code (1 atoms): 30 s on 8 vCPUs (AMD EPYC).", "rev-vdW-DF2 single point of a clean slab, with the search for lower states, in our DFT code (8 atoms): 34 s on 16 vCPUs (AMD EPYC).", "rev-vdW-DF2 states of a free atom in our DFT code (1 atoms): 164 s on 8 vCPUs (AMD EPYC).", "RPBE single point of a clean slab, with the search for lower states, in our DFT code (8 atoms): 32 s on 16 vCPUs (AMD EPYC).", "RPBE states of a free atom in our DFT code (1 atoms): 49 s on 8 vCPUs (AMD EPYC)."]}